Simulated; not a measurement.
{"formula": "Ti3VIn2", "space_group": "P-3m1", "property": "magnetic ordering temperature, exchange couplings and magnons", "method": {"name": "r²SCAN linear response, with a classical Monte Carlo", "program": "The DFT code and UppASD 6.0.2"}, "notes": ["The spins are turned slightly, with all the electrons free to relax, and the energy is mapped on E = −Σ J e·e over pairs of unit vectors, so a positive J favours parallel spins.", "The Curie–Weiss temperature is much rougher than an ordering temperature, and can have the wrong sign where couplings compete.", "A coupling's neighbours are the number of such pairs that an atom of its first site has, on average.", "An element's sites are numbered as they come in the structure.", "The remaining notes are on the crystal's structure and ground state.", "r²SCAN can give a metal moments that are too large, or that the real one lacks, and can choose the wrong order."], "caution": "Some of these results are doubtful; see the notes after them.", "values": {"curie_temperature_K": 694, "mean_field_temperature_K": 911, "curie_weiss_temperature_K": 911, "model_keeps_the_order": true, "magnon_bandwidth_meV": 339, "mean_spins_by_hirshfeld_partitioning_μB": {"V": 1.98}, "chief_couplings": [{"pair": "V–V", "distance_Å": 4.67, "neighbours": 6, "J_meV": 25.5}, {"pair": "V–V", "distance_Å": 5.71, "neighbours": 2, "J_meV": 28.4}, {"pair": "V–V", "distance_Å": 7.38, "neighbours": 12, "J_meV": 1.2}, {"pair": "V–V", "distance_Å": 8.09, "neighbours": 6, "J_meV": 3.3}, {"pair": "V–V", "distance_Å": 9.34, "neighbours": 6, "J_meV": 1.7}, {"pair": "V–V", "distance_Å": 9.9, "neighbours": 6, "J_meV": -1.4}, {"pair": "V–V", "distance_Å": 9.9, "neighbours": 6, "J_meV": 0.1}]}, "structure": {"cell": {"a": 4.671, "c": 5.711}, "sites": [["Ti", "1a", 0, 0, 0], ["Ti", "2d", "1/3", "2/3", 0.3137], ["V", "1b", 0, 0, 0.5], ["In", "2d", "1/3", "2/3", 0.8]], "relaxed_in": "r²SCAN", "starting_structure": "a guess, made by putting other elements into a known structure and scaling its cell"}, "ground_state": {"method": "r²SCAN", "program": "dft", "energy_above_hull_meV_per_atom": 48, "magnetic_order": "ferromagnetic"}, "notes_on_the_results": {"notes": ["In this calculation it is a metal. The moments on Ti1 (0.50 μB) and Ti2 (0.28 μB) count as induced, and not as spins. Induced moments are by Hirshfeld's partitioning. The spins of V are given the atoms' own moments, by Hirshfeld's partitioning, since the DFT code's figure for the moment that turns with each is much smaller, or of the other sign. The magnons depend on that choice, and are rough.", "All of one atom's couplings add up to: V +235 meV. The model fades them out between 12 and 24 Å, and each sum is of the faded ones, though the chief couplings are given whole.", "In the model this order is stable against every small turn, so no spiral, canting or other order lies lower.", "The magnons are from linear spin-wave theory without anisotropy, and the stiffness D of ħω = Dq² is 2130 meV Å², the geometric mean of three principal values that run from 1200 to 2800. That is an exchange stiffness A of 6.5 pJ/m. The stiffness is for the crystal's own net moment, which is 0.41 times the sum of the model's spins. With the two so far apart, neither stiffness is given as a value. The higher magnons would be broadened by the electrons' spin flips.", "The response is on a k-mesh of 972 points, with a smearing of 0.1 eV.", "A metal's distant couplings converge slowly. In our test on 142 metals of up to 16 atoms, by the force theorem, a k-mesh 1.5 times as fine, with the couplings faded out by 36 Å, changed the mean-field temperature by a median 1%. It changed those stiffnesses and magnon speeds that we would give as values by a median 3%, and one in ten by over 14%, and it reversed the order's stability against small turns in 9 of the metals."]}, "run_times": {"this_property": ["r²SCAN single point (6 atoms, 144 k-points, spin-polarised, light settings): 9 s on 4 vCPUs (AMD EPYC).", "r²SCAN single point with exchange couplings (6 atoms, 972 k-points, spin-polarised): 8.0 min on 4 vCPUs (Intel Xeon).", "UppASD, classical Heisenberg Monte Carlo temperature scan with the model's ground state and spin waves (1 spin and 253 couplings per cell, supercells of some thousands of spins): 3.6 min on 2 vCPUs (AMD EPYC).", "Together these used 40 vCPU-minutes."]}}